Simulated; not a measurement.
{"formula": "Ba5Sn2As", "space_group": "I4/mcm", "property": "Bader charges", "method": {"name": "r²SCAN, with Bader's analysis of the density", "program": "our DFT code", "known_error": "In our tests on over 100 crystals, our DFT code's and VASP's mean charges of an element differed by 0.01 e in the median, and by about 0.3 e at most, in perchlorates, where our DFT code's match a calculation with all the electrons."}, "notes": ["Sites are numbered by element in the order of the structure's list, and are given only where an element's atoms differ by 0.05 e or more.", "A Bader charge is not an oxidation state: in a salt it's usually smaller, and in an alloy it also counts how the atoms share the space.", "Our own script averages the atoms' charges, and gives any maximum of the density on a bond between two like atoms of a non-metal or metalloid to those atoms.", "Electrons between the atoms, as in an electride, count as an atom's unless the density has a maximum there.", "The values leave out spin–orbit coupling."], "caution": "The crystal's structure or ground state is in some doubt; see the notes after the results.", "structure": {"cell": {"a": 8.994, "c": 16.233}, "sites": [["Ba", "4c", 0, 0, 0], ["Ba", "16l", 0.1754, 0.6754, 0.1488], ["Sn", "8h", 0.3842, 0.8842, 0], ["As", "4a", 0, 0, 0.25]], "relaxed_in": "r²SCAN", "starting_structure": "a guess, made by putting other elements into a known structure and scaling its cell"}, "values": {"mean_charges_e": {"Ba": 1.1, "Sn": -1.68, "As": -1.98}, "charges_of_unlike_sites_e": {"Ba1": 1.17, "Ba2": 1.09}, "mean_basin_volumes_Å3": {"Ba": 34.2, "Sn": 49.6, "As": 54.0}, "electrons_outside_the_atoms_per_formula_unit": 0.17}, "ground_state": {"method": "r²SCAN", "program": "our DFT code", "energy_above_hull_meV_per_atom": 77, "magnetic_order": "ferromagnetic", "kind_of_order_is_decided_in_this_method": false}, "notes_on_the_results": {"notes": ["The density has maxima away from the nuclei, whose 0.17 electrons per formula unit belong to no atom.", "The remaining notes are on the crystal's structure and ground state.", "The magnetic order is undecided, since a rougher run with opposed spins, which are slight within the atomic spheres, ended near or below parallel spins and wasn't followed up. DFT often gives a metal weak moments that the real one lacks, so this one's may not be real."]}, "run_times": {"this_property": ["Our DFT code, r²SCAN single point with Bader charges (16 atoms, 147 k-points, spin-polarised): 40 s on 16 vCPUs (AMD EPYC)."]}}